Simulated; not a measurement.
{"reaction": "Ru(cymene)(chd) + H → Ru(cyclo[C(C(CH3)2)CHCHC(CH3)CHCH])(chd) + H2", "what": "Abstraction in the gas: H takes H from C.", "abbreviations": {"cymene": "p-cymene, C10H14", "chd": "1,3-cyclohexadiene, C6H8"}, "about": "One reaction of two uncharged molecules in the gas. The first is a precursor for atomic layer or chemical vapour deposition, a fragment of one or the product of its earlier exchanges, and the other a co-reactant, etchant, by-product or radical that it may meet. Such reactions run where doses overlap, and are only analogues of those on a surface. The reaction was listed by rule, so the same pair may react faster in another way, and its molecules may never have been made. Each is taken as a monomer, though some, such as BH3 and many of Al's, dimerise. Formulas show which atoms are joined, and no multiple bonds.", "method": {"program": "PySCF 2.15.1, in Gaussian basis sets with density fitting. Elements beyond Kr have scalar-relativistic core potentials, and lighter ones no relativity.", "search": "The learned potential OrbMol-v2 searched each molecule's shapes, conformers and spins. It sought the path from random guesses with the bonds half made, and by drawing the free molecules together, and followed each saddle down on both sides. Isomers of one complex are taken to interconvert freely.", "structures": "The lowest few forms of each molecule and the lowest path's saddles were relaxed in ωB97X-D3(BJ), in def2-TZVP with def2-SVP on C and H. So were that path's intermediates, and the reactants' complex and the deepest one where the potential binds them by over 34 kJ/mol, in one whole spin. That functional also gave the harmonic vibrations (by finite differences), the dipoles, the Mayer bond orders and the Hirshfeld charges, whose free atoms are spherical, spin-restricted Hartree–Fock ones.", "energies": "Single points on those structures in def2-TZVPD, with no counterpoise correction. ωB97M-V is the main method, and each molecule has the spin that is lowest in it. Open shells are unrestricted, and so is a singlet saddle, pair's complex or molecule with a partly filled d shell, where ωB97X-D3(BJ) finds that lower. Those states were tested for stability only in that functional, from which the others start. The d⁰ molecules of Cr, Ru and Os were tested too, unless a doubt says otherwise, but are taken as open shells only where all four functionals prefer that by 8 kJ/mol or more, since exact exchange favours it. Other singlet molecules are restricted and untested. r²SCAN has no exact exchange, and usually puts barriers too low. Spin–orbit coupling is left out, but for the levels of free O, OH and halogen atoms, which are from separate first-order PBE0 runs in our DFT code.", "thermal_terms": "Ideal gases at 1 bar, of rigid rotors with unscaled harmonic vibrations, each in one conformer. The entropy of modes under about 100 cm⁻¹ is damped by Grimme's formula. All the methods share these terms.", "rates": "Transition-state theory from the free reactants over each saddle, with Eckart's tunnelling. That is in series with their meeting, as hard spheres 5 Å across, and with the products' parting, by detailed balance with such a meeting (or for a single product, with its falling apart at kT/h). They're forward rates, in the limit of high pressure, with any complex in a steady state. An error of 10 kJ/mol changes one eightfold at 300 °C. The shared entropies' error can be tenfold too, and isn't in the spread."}, "known_errors": ["Against measurements on small molecules, ωB97M-V missed three of our five marks. Its reaction enthalpies are off by 7 kJ/mol on average (8%) in 27 cases with no transition metal, which passed, and by 20 (24%) in 14 with one, which missed. Its 16 rates of abstraction are off threefold on average, which passed. Its 12 other rates are off twentyfold, and their changes between like cases by 106%, which missed. The worst are its only two of transition metals: Ti(NMe2)4 with NH3 is ten million times too slow, for no known reason, and Fe(CO)4 with H2, which changes spin, 20,000 times too fast. Its 20 activation energies are off by 7 kJ/mol (42%), which missed. In that order CCSD(T), which lacks that Ti case, is off by 6%, 16%, elevenfold, eightfold and 21%. Four more cases have no calculated rate. Nearly all the rates are of silanes and germanes, and none is of Mo, W, Ru, Rh or Ir, nor of an exchange between centres, a silylation, an addition to an oxo or a transfer of O.", "In 47 random cases with a rate, most of them small, a separate search from other random starts gave one over ten times higher in 1 (2%), by 300,000 times, and over ten times lower in 2.", "DFT refines only the potential's lowest saddle for a stage, unless that fails. "], "molecules": {"Ru(cymene)(chd)": {"spin": "singlet", "reacting_bonds": ["C–H 1.10 Å, order 0.92"], "charges_e": ["Ru +0.32", "C -0.03"], "dipole_D": 2.34, "symmetry_number": 1}, "H": {"spin": "doublet", "dipole_D": 0.0, "symmetry_number": 1}, "Ru(cyclo[C(C(CH3)2)CHCHC(CH3)CHCH])(chd)": {"spin": "doublet", "charges_e": ["Ru +0.33"], "dipole_D": 1.87, "symmetry_number": 1}, "H2": {"spin": "singlet", "reacting_bonds": ["H–H 0.76 Å, order 1.00"], "dipole_D": 0.0, "symmetry_number": 2}}, "reaction_enthalpy_at_298_K_kJ_mol": {"ωB97M-V": -60.7, "PW6B95-D3(BJ)": -76.0, "PBE0-D3(BJ)": -66.7, "r²SCAN-D4": -87.5, "range": "26.8 kJ/mol, 37% of their mean size", "signs": "agree"}, "of_which_zero_point_kJ_mol": -10.9, "reaction_entropy_at_298_K_J_mol_K": 29.0, "ωB97M-V_reaction_free_energy_at_1_bar_kJ_mol": {"100 °C": -71.4, "200 °C": -74.2, "300 °C": -77.1, "400 °C": -80.0}, "paths": [{"whole_spin": "doublet", "tries": 224, "path": "The lowest found. A lower one may exist.", "stages": [{"saddle_between": "the reactants' complex and the products' complex, by descents on the potential, whose saddle is like this one", "imaginary_mode_cm-1": "1257i", "enthalpy_over_the_free_reactants_at_298_K_kJ_mol": {"ωB97M-V": 16.8, "PW6B95-D3(BJ)": 6.5, "PBE0-D3(BJ)": 3.0, "r²SCAN-D4": -14.6, "range": "31.4 kJ/mol, 307% of their mean size", "signs": "differ"}, "of_which_zero_point_kJ_mol": -7.0, "entropy_at_298_K_J_mol_K": -96.3, "parting": ["C–H 1.29 Å, order 0.53"], "forming": ["H–H 1.00 Å, order 0.44"], "charge_on_the_first_reactants_atoms_e": 0.03, "spin_on_them": 0.54, "structure_Å": "Ru 0.00 0.00 0.00; C -0.61 2.38 2.30; H -0.04 1.89 3.10; H -1.67 2.08 2.40; H -0.55 3.47 2.45; C -0.07 1.99 0.95; C 1.29 1.60 0.78; H 1.95 1.58 1.64; C 1.79 1.23 -0.50; H 2.82 0.90 -0.60; C 0.92 1.16 -1.62; C 1.45 0.70 -2.95; H 2.19 -0.31 -2.64; C 2.43 1.67 -3.58; H 2.90 1.23 -4.47; H 3.22 1.97 -2.88; H 1.90 2.59 -3.90; C 0.43 0.13 -3.91; H 0.94 -0.41 -4.73; H -0.17 0.94 -4.37; H -0.25 -0.56 -3.41; C -0.46 1.56 -1.47; H -1.14 1.52 -2.31; C -0.92 1.98 -0.20; H -1.98 2.22 -0.08; C 0.57 -2.00 0.40; H 1.61 -2.27 0.59; C -0.29 -1.52 1.44; H 0.05 -1.41 2.47; C -1.58 -1.07 0.95; H -2.19 -0.53 1.68; C -2.37 -1.93 -0.03; H -3.17 -1.31 -0.46; H -2.86 -2.76 0.51; C -1.44 -2.45 -1.13; H -1.44 -3.56 -1.16; H -1.79 -2.12 -2.12; C -0.02 -1.94 -0.91; H 0.67 -2.12 -1.74; H 2.81 -1.07 -2.45"}], "lowest_complexes_found": [{"what": "the reactants' complex", "enthalpy_over_the_free_reactants_at_298_K_kJ_mol": {"ωB97M-V": -80.3, "PW6B95-D3(BJ)": -77.5, "PBE0-D3(BJ)": -78.4, "r²SCAN-D4": -94.8, "range": "17.3 kJ/mol, 21% of their mean size", "signs": "agree"}, "entropy_at_298_K_J_mol_K": -97.0, "parting": ["C–H 1.10 Å, order 0.93"], "forming": ["H–H 3.94 Å, order 0.00"], "other_bonds_between_the_two": ["Ru–H 1.62 Å, order 0.83"], "charge_on_the_first_reactants_atoms_e": 0.1, "spin_on_them": 0.91}]}], "rates": {"°C": [100, 200, 300, 400], "log10_rate_constant_cm3_per_molecule_and_s": {"ωB97M-V": [-13.4, -12.8, -12.4, -12.1], "PW6B95-D3(BJ)": [-12.0, -11.7, -11.5, -11.3], "PBE0-D3(BJ)": [-11.6, -11.4, -11.2, -11.1], "r²SCAN-D4": [-9.5, -9.7, -9.8, -9.8], "range": [3.9, 3.1, 2.6, 2.3]}, "ωB97M-V_log10_chance_per_collision": [-4.7, -4.2, -3.9, -3.6], "ωB97M-V_limited_at_300_°C_by": "a saddle", "ωB97M-V_tunnelling_factor_at_the_highest_saddle": [2.7, 1.9, 1.5, 1.4]}, "run_times": ["search over shapes, conformers and spins, with the learned potential OrbMol-v2, 2 runs (38 to 39 atoms): 340 to 399 s each on 16 vCPUs (AMD EPYC).", "ωB97X-D3(BJ) relaxations and vibrations, and single points in four functionals, in PySCF, 2 runs (38 to 39 atoms): 9,993 to 14,735 s each on 16 vCPUs (AMD EPYC).", "ωB97X-D3(BJ) relaxations and vibrations, and single points in four functionals, in PySCF, 2 runs (1 to 2 atoms): 3 to 8 s each on 4 vCPUs (AMD EPYC).", "search over shapes, conformers and spins, with the learned potential OrbMol-v2 (2 atoms): 12 s on 4 vCPUs (Intel Xeon).", "search for a reaction's path, with the learned potential OrbMol-v2, 2 runs (40 atoms): 2,425 to 3,029 s each on 16 vCPUs (AMD EPYC).", "ωB97X-D3(BJ) saddle search and vibrations, and single points in four functionals, in PySCF (40 atoms): 22,270 s on 16 vCPUs (AMD EPYC).", "ωB97X-D3(BJ) relaxation of a complex, its vibrations, and single points in four functionals, in PySCF (40 atoms): 16,535 s on 16 vCPUs (Intel Xeon)."]}